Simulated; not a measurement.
{"reaction": "Ru(C6H6) + CH3OH → RuH(C6H6)(CH3O)", "what": "Oxidative addition in the gas: the metal inserts into the O–H bond of CH3OH.", "abbreviations": {"C6H6": "benzene, C6H6"}, "about": "One reaction of two uncharged molecules in the gas. The first is a precursor for atomic layer or chemical vapour deposition, a fragment of one or the product of its earlier exchanges, and the other a co-reactant, etchant, by-product or radical that it may meet. Such reactions run where doses overlap, and are only analogues of those on a surface. The reaction was listed by rule, so the same pair may react faster in another way, and its molecules may never have been made. Each is taken as a monomer, though some, such as BH3 and many of Al's, dimerise. Formulas show which atoms are joined, and no multiple bonds.", "method": {"program": "PySCF 2.15.1, in Gaussian basis sets with density fitting. Elements beyond Kr have scalar-relativistic core potentials, and lighter ones no relativity.", "search": "The learned potential OrbMol-v2 searched each molecule's shapes, conformers and spins. It sought the path from random guesses with the bonds half made, and by drawing the free molecules together, and followed each saddle down on both sides. Isomers of one complex are taken to interconvert freely.", "structures": "The lowest few forms of each molecule and the lowest path's saddles were relaxed in ωB97X-D3(BJ), in def2-TZVP with def2-SVP on C and H. So were that path's intermediates, and the reactants' complex and the deepest one where the potential binds them by over 34 kJ/mol, in one whole spin. That functional also gave the harmonic vibrations (by finite differences), the dipoles, the Mayer bond orders and the Hirshfeld charges, whose free atoms are spherical, spin-restricted Hartree–Fock ones. A structure that is marked as repeated is ωB97X-V's instead, as are its vibrations.", "energies": "Single points on those structures in def2-TZVPD, with no counterpoise correction. ωB97M-V is the main method, and each molecule has the spin that is lowest in it. Open shells are unrestricted, and so is a singlet saddle, pair's complex or molecule with a partly filled d shell, where ωB97X-D3(BJ) finds that lower. Those states were tested for stability only in that functional, from which the others start. The d⁰ molecules of Cr, Ru and Os were tested too, unless a doubt says otherwise, but are taken as open shells only where all four functionals prefer that by 8 kJ/mol or more, since exact exchange favours it. Other singlet molecules are restricted and untested. r²SCAN has no exact exchange, and usually puts barriers too low. Spin–orbit coupling is left out, but for the levels of free O, OH and halogen atoms, which are from separate first-order PBE0 runs in our DFT code.", "CCSD(T)": "On restricted Hartree–Fock orbitals with a frozen core, in def2-TZVPP, plus MP2's change on going to def2-QZVPP. It isn't extrapolated to a complete basis. Transition metals' outer s and p shells, and the d shells of Ga to Br and In to I, are correlated in these valence bases with no counterpoise correction, which overbinds their saddles and complexes (by up to 26 kJ/mol, or 39%, in a few tests in MP2).", "thermal_terms": "Ideal gases at 1 bar, of rigid rotors with unscaled harmonic vibrations, each in one conformer. The entropy of modes under about 100 cm⁻¹ is damped by Grimme's formula. All the methods share these terms.", "rates": "Transition-state theory from the free reactants over each saddle, with Eckart's tunnelling. That is in series with their meeting, as hard spheres 5 Å across, and with the products' parting, by detailed balance with such a meeting (or for a single product, with its falling apart at kT/h). They're forward rates, in the limit of high pressure, with any complex in a steady state. An error of 10 kJ/mol changes one eightfold at 300 °C. The shared entropies' error can be tenfold too, and isn't in the spread."}, "known_errors": ["Against measurements on small molecules, ωB97M-V missed three of our five marks. Its reaction enthalpies are off by 7 kJ/mol on average (8%) in 27 cases with no transition metal, which passed, and by 20 (24%) in 14 with one, which missed. Its 16 rates of abstraction are off threefold on average, which passed. Its 12 other rates are off twentyfold, and their changes between like cases by 106%, which missed. The worst are its only two of transition metals: Ti(NMe2)4 with NH3 is ten million times too slow, for no known reason, and Fe(CO)4 with H2, which changes spin, 20,000 times too fast. Its 20 activation energies are off by 7 kJ/mol (42%), which missed. In that order CCSD(T), which lacks that Ti case, is off by 6%, 16%, elevenfold, eightfold and 21%. Four more cases have no calculated rate. Nearly all the rates are of silanes and germanes, and none is of Mo, W, Ru, Rh or Ir, nor of an exchange between centres, a silylation, an addition to an oxo or a transfer of O.", "In 47 random cases with a rate, most of them small, a separate search from other random starts gave one over ten times higher in 1 (2%), by 300,000 times, and over ten times lower in 2.", "DFT refines only the potential's lowest saddle for a stage, unless that fails. "], "molecules": {"Ru(C6H6)": {"repeated": "So it was repeated in ωB97X-V, which gave any structure and vibrations here. ", "spin": "triplet", "other_spins_over_it_kJ_mol": {"singlet, as one determinant that mixes spins (⟨S²⟩ is 1.01 in ωB97M-V), so the pure spin's gap can be twice this": {"ωB97M-V": 33.9, "PW6B95-D3(BJ)": 31.0, "PBE0-D3(BJ)": 33.7, "r²SCAN-D4": 37.4}}, "charges_e": ["Ru +0.20"], "dipole_D": 0.64, "symmetry_number": 6}, "CH3OH": {"spin": "singlet", "reacting_bonds": ["O–H 0.96 Å, order 0.98"], "charges_e": ["O -0.26"], "dipole_D": 1.78, "symmetry_number": 1}, "RuH(C6H6)(CH3O)": {"spin": "singlet", "reacting_bonds": ["Ru–O 1.90 Å, order 0.83", "Ru–H 1.60 Å, order 0.91"], "charges_e": ["Ru +0.35"], "dipole_D": 4.56, "symmetry_number": 1}}, "the_parted_bond_in_the_product": "O–H 2.37 Å, order 0.04", "reaction_enthalpy_at_298_K_kJ_mol": {"ωB97M-V": -143.6, "PW6B95-D3(BJ)": -147.0, "PBE0-D3(BJ)": -148.7, "r²SCAN-D4": -193.8, "CCSD(T)": -173.0, "range": "50.2 kJ/mol, 31% of their mean size", "signs": "agree"}, "of_which_zero_point_kJ_mol": 1.3, "reaction_entropy_at_298_K_J_mol_K": -167.6, "ωB97M-V_reaction_free_energy_at_1_bar_kJ_mol": {"100 °C": -80.6, "200 °C": -63.1, "300 °C": -45.8, "400 °C": -28.5}, "paths": [{"whole_spin": "singlet", "tries": 176, "path": "The lowest found. A lower one may exist.", "stages": [{"saddle_between": "the reactants' complex and the product, by descents on the potential, whose saddle is like this one", "imaginary_mode_cm-1": "1177i", "enthalpy_over_the_free_reactants_at_298_K_kJ_mol": {"ωB97M-V": 4.0, "PW6B95-D3(BJ)": 0.0, "PBE0-D3(BJ)": -2.4, "r²SCAN-D4": -34.2, "CCSD(T)": -26.5, "range": "38.2 kJ/mol, 285% of their mean size", "signs": "differ"}, "of_which_zero_point_kJ_mol": -6.3, "entropy_at_298_K_J_mol_K": -170.6, "parting": ["O–H 1.20 Å, order 0.49"], "forming": ["Ru–O 2.16 Å, order 0.35", "Ru–H 1.73 Å, order 0.49"], "other_bonds_between_the_two": ["Ru–C 2.30 Å, order 0.27", "Ru–H 1.86 Å, order 0.26"], "charge_on_the_first_reactants_atoms_e": 0.09, "structure_Å": "Ru 0.00 0.00 0.00; C -0.73 -0.57 -1.96; H -1.74 -0.46 -2.36; C -0.38 -1.74 -1.23; H -1.14 -2.50 -1.05; C 0.95 -1.97 -0.76; H 1.21 -2.91 -0.26; C 1.89 -0.93 -0.86; H 2.89 -1.04 -0.44; C 1.50 0.30 -1.48; H 2.21 1.13 -1.50; C 0.22 0.47 -2.10; H -0.02 1.40 -2.62; C -0.60 0.30 2.20; H -1.41 0.68 2.85; H -1.30 -0.12 1.32; H -0.03 -0.48 2.72; O 0.23 1.30 1.70; H -0.36 1.55 0.68"}]}, {"whole_spin": "triplet", "tries": 176, "path": "The lowest found. A lower one may exist.", "stages": [{"saddle_between": "the reactants' complex and the product, by descents on the potential, whose saddle is like this one", "imaginary_mode_cm-1": "1276i", "enthalpy_over_the_free_reactants_at_298_K_kJ_mol": {"ωB97M-V": 38.3, "PW6B95-D3(BJ)": 34.8, "PBE0-D3(BJ)": 26.5, "r²SCAN-D4": -13.5, "range": "51.8 kJ/mol, 183% of their mean size", "signs": "differ"}, "of_which_zero_point_kJ_mol": -9.3, "entropy_at_298_K_J_mol_K": -137.7, "parting": ["O–H 1.40 Å, order 0.36"], "forming": ["Ru–O 2.06 Å, order 0.48", "Ru–H 1.65 Å, order 0.59"], "charge_on_the_first_reactants_atoms_e": 0.16, "spin_on_them": 1.65, "structure_Å": "Ru 0.00 0.00 0.00; C -1.70 -0.45 -1.37; H -2.72 -0.06 -1.33; C -1.37 -1.66 -0.71; H -2.13 -2.19 -0.13; C -0.04 -2.15 -0.74; H 0.21 -3.06 -0.19; C 0.96 -1.48 -1.49; H 1.98 -1.88 -1.53; C 0.64 -0.26 -2.13; H 1.41 0.29 -2.66; C -0.68 0.27 -2.05; H -0.92 1.22 -2.53; C 2.56 0.44 1.57; H 2.71 -0.64 1.75; H 3.08 0.69 0.63; H 3.03 1.01 2.39; O 1.18 0.75 1.51; H 0.98 1.31 0.24"}], "lowest_complexes_found": [{"what": "the reactants' complex", "enthalpy_over_the_free_reactants_at_298_K_kJ_mol": {"ωB97M-V": -57.9, "PW6B95-D3(BJ)": -52.6, "PBE0-D3(BJ)": -56.3, "r²SCAN-D4": -72.6, "range": "20.0 kJ/mol, 33% of their mean size", "signs": "agree"}, "entropy_at_298_K_J_mol_K": -128.8, "parting": ["O–H 0.96 Å, order 0.96"], "forming": ["Ru–O 2.27 Å, order 0.18", "Ru–H 2.77 Å, order 0.00"], "charge_on_the_first_reactants_atoms_e": -0.16, "spin_on_them": 1.95}]}], "rates": {"whole_spin": "singlet", "°C": [100, 200, 300, 400], "log10_rate_constant_cm3_per_molecule_and_s": {"ωB97M-V": [-15.7, -15.5, -15.4, -15.2], "PW6B95-D3(BJ)": [-15.2, -15.1, -15.0, -15.0], "PBE0-D3(BJ)": [-15.1, -15.0, -14.9, -14.9], "r²SCAN-D4": [-10.6, -11.5, -12.0, -12.3], "CCSD(T)": [-11.7, -12.3, -12.7, -12.9], "range": [5.1, 4.0, 3.4, 2.9]}, "ωB97M-V_log10_chance_per_collision": [-6.3, -6.2, -6.1, -6.0], "ωB97M-V_limited_at_300_°C_by": "a saddle", "ωB97M-V_tunnelling_factor_at_the_highest_saddle": [1.8, 1.5, 1.3, 1.2]}, "doubts": ["A single product has to lose its energy in collisions, so at a reactor's low pressure the rate can be far lower, or the product may fall apart in another way.", "Some of these results are doubtful; see the notes after them."], "notes_on_the_results": {"doubts": ["The rate is the singlet path's, which the reactants in their lowest spins can reach only by a change of spin. That crossing wasn't calculated, and can make it far slower.", "The triplet path, which the reactants enter with no crossing, gives a log10 rate constant of -16.8 at 300 °C in ωB97M-V, which is what would remain if they never crossed on the way in."]}, "run_times": ["search over shapes, conformers and spins, with the learned potential OrbMol-v2, 3 runs (6 to 19 atoms): 12 to 113 s each on 4 vCPUs (AMD EPYC).", "ωB97X-D3(BJ) relaxations and vibrations, and single points in four functionals, in PySCF, 2 runs (13 to 19 atoms): 1,203 to 1,957 s each on 8 vCPUs (AMD EPYC).", "ωB97X-D3(BJ) relaxations and vibrations, and single points in four functionals, in PySCF (6 atoms): 31 s on 4 vCPUs (AMD EPYC).", "search for a reaction's path, with the learned potential OrbMol-v2, 4 runs (19 atoms): 243 to 558 s each on 16 vCPUs (AMD EPYC, Intel Xeon).", "ωB97X-D3(BJ) saddle search and vibrations, and single points in four functionals, in PySCF, 2 runs (19 atoms): 1,507 to 1,817 s each on 8 vCPUs (AMD EPYC, Intel Xeon).", "CCSD(T) in a triple-zeta basis, and MP2 in that and a quadruple-zeta one, in PySCF, 3 runs (13 to 19 atoms): 4,219 to 8,299 s each on 32 vCPUs (AMD EPYC, Intel Xeon).", "ωB97X-D3(BJ) relaxation of a complex, its vibrations, and single points in four functionals, in PySCF (19 atoms): 1,809 s on 8 vCPUs (AMD EPYC).", "ωB97X-V relaxations and vibrations, and single points in four functionals, in PySCF (13 atoms): 893 s on 16 vCPUs (AMD EPYC).", "CCSD(T) in a triple-zeta basis, and MP2 in that and a quadruple-zeta one, in PySCF (6 atoms): 21 s on 4 vCPUs (AMD EPYC)."]}